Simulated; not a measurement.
{"formula": "CuCmOTe", "space_group": "P4/nmm", "property": "effective masses", "method": {"name": "r²SCAN without spin–orbit coupling or phonons, as the bare bands' conductivity masses, averaged over each edge's carriers at 300 K", "program": "The DFT code and BoltzTraP2 26.3.1", "known_error": "We have no test on magnets or on f bands, whose masses depend strongly on the functional."}, "notes": ["A carrier's mass is the harmonic mean over directions.", "The distance to the next band is the least at one k-point, among the states within 0.1 eV of the edge.", "The moments are held in their order, which a real crystal may have lost at 300 K. Another order, even of nearly the same energy, can halve or double a heavy mass.", "In reality an actinide's 5f bands are much changed by spin–orbit coupling and by correlation, which are left out, so the figures for any edge that is made of them are only a rough guide.", "Coordinates of k are in the reciprocal axes of the conventional cell.", "The remaining notes are on the crystal's structure and ground state.", "Nearly all the compounds of Cm from which the hull is built are copies of like elements' compounds, so a missing competing phase is likelier than usual.", "The gap in r²SCAN is typically 20 to 30% too narrow, by our tests.", "With spin–orbit coupling a gap in r²SCAN is usually too narrow, so it needn't be nearer the real one than the gap without.", "r²SCAN can choose the wrong magnetic order, or give one to a crystal that really has none."], "caution": "Some of these results are doubtful; see the notes after them.", "structure": {"origin_choice": 2, "cell": {"a": 4.061, "c": 9.384}, "sites": [["Cu", "2a", 0.75, 0.25, 0], ["Cm", "2c", 0.25, 0.25, 0.3769], ["O", "2b", 0.75, 0.25, 0.5], ["Te", "2c", 0.25, 0.25, 0.8194]], "relaxed_in": "r²SCAN", "starting_structure": "a guess, made by putting other elements into another crystal's structure, with its cell estimated from like compounds, by learned potentials and a fit to DFT's volumes"}, "values": {"electron_mass_mₑ": 1.5, "electron_masses_by_direction_mₑ": {"in the ab plane": 1.6, "along c": 1.4}, "electron_density_of_states_mass_mₑ": 4.3, "effective_density_of_conduction_states_at_300_K_per_cm3": 2.3e+20, "conduction_bottom_at": "Γ", "distance_to_the_next_conduction_band_of_its_spin_eV": 0.22, "hole_mass_mₑ": 0.51, "hole_masses_by_direction_mₑ": {"in the ab plane": 0.36, "along c": 2.7}, "hole_density_of_states_mass_mₑ": 2.1, "effective_density_of_valence_states_at_300_K_per_cm3": 7.7e+19, "valence_top_at": "Γ", "distance_to_the_next_valence_band_of_its_spin_eV": 0.0}, "ground_state": {"method": "r²SCAN", "program": "dft", "energy_above_hull_meV_per_atom": 26, "magnetic_order": "antiferromagnetic"}, "notes_on_the_results": {"notes": ["Two bands of one spin meet at the valence top, to within 5 meV.", "HSE06 puts the conduction bottom near k = (0.4, 0.4, 0), so the electrons' masses may differ from these."]}, "run_times": {"this_property": ["r²SCAN single point with band energies, 2 runs (8 atoms, 256 k-points, spin-polarised): 86 s (bands at 1 k-point) and 2.0 min (bands at 40 k-points) on 4 vCPUs (Intel Xeon).", "r²SCAN single point with band energies, 5 runs (8 atoms, 256 k-points, spin-polarised): from 54 s (bands at 320 k-points) to 1.8 min (bands at 251 k-points) on 16 vCPUs (Intel Xeon), summing to 6.4 min.", "BoltzTraP2, band interpolation and Boltzmann transport (8 atoms, 12 bands, 729 irreducible k-points): 26 s on 4 vCPUs (Intel Xeon).", "Together these used 2.0 vCPU-hours."]}}